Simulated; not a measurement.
{"formula": "PdPtSi", "space_group": "P-62m", "property": "Bader charges", "method": {"name": "r²SCAN, with Bader's analysis of the density", "program": "our DFT code", "known_error": "In our tests on over 100 crystals, our DFT code's and VASP's mean charges of an element differed by 0.01 e in the median, and by about 0.3 e at most, in perchlorates, where our DFT code's match a calculation with all the electrons."}, "notes": ["Sites are numbered by element in the order of the structure's list, and are given only where an element's atoms differ by 0.05 e or more.", "A Bader charge is not an oxidation state: in a salt it's usually smaller, and in an alloy it also counts how the atoms share the space.", "Our own script averages the atoms' charges, and gives any maximum of the density on a bond between two like atoms of a non-metal or metalloid to those atoms.", "Electrons between the atoms, as in an electride, count as an atom's unless the density has a maximum there.", "The values leave out spin–orbit coupling."], "caution": "The crystal's structure or ground state is in some doubt; see the notes after the results.", "structure": {"cell": {"a": 6.395, "c": 3.661}, "sites": [["Pd", "3f", 0.3936, 0, 0], ["Pt", "3g", 0.7332, 0, 0.5], ["Si", "1a", 0, 0, 0], ["Si", "2d", "1/3", "2/3", 0.5]], "relaxed_in": "r²SCAN", "starting_structure": "a guess, made by putting other elements into another crystal's structure, and relaxing or resizing it with learned potentials"}, "values": {"mean_charges_e": {"Pd": -0.12, "Pt": -1.13, "Si": 1.25}, "charges_of_unlike_sites_e": {"Si1": 1.13, "Si2": 1.31}, "mean_basin_volumes_Å3": {"Pd": 15.4, "Pt": 18.6, "Si": 9.2}}, "ground_state": {"method": "r²SCAN", "program": "our DFT code", "energy_above_hull_meV_per_atom": 13, "magnetic_order": "none"}, "notes_on_the_results": {"notes": ["The remaining notes are on the crystal's structure and ground state.", "The crystal lies 13 meV per atom above another structure of this formula, one built by analogy with a form of ScPtSi, in space group Pnma."]}, "run_times": {"this_property": ["Our DFT code, r²SCAN single point with Bader charges (9 atoms, 896 k-points): 47 s on 4 vCPUs (AMD EPYC)."]}}